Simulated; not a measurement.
{"material": "amorphous Al₅₀Ta₃₃Si₁₀Sr₇ oxide", "family": "silicate, aluminate and oxynitride glasses", "design": {"Al": 50, "Mg": 0, "Sr": 7, "La": 0, "Y": 0, "Sc": 0, "Ta": 33, "Ti": 0, "nitrogen": 0}, "nominal_atomic_percent": {"Al": 17.57, "Ta": 11.6, "Si": 3.52, "Sr": 2.46, "O": 64.85}, "method": "One small cell of this glass, which a learned potential quenched from the melt. r²SCAN in the DFT code relaxed the atoms without spin, in a cell whose volume the potential had set, and HSE06 was run on the result. A gap lies between a cell's highest filled and lowest empty levels at Γ, so tail and defect states count. The formation energy is from the elements' crystals and O₂ and N₂ molecules, with no correction. The quench is many orders of magnitude faster than any real melt's, and the glass has no hydrogen or pores, so a deposited film may be denser or lighter. This composition may crystallise or unmix when it is really melted.", "check_against_measurements": "None of these values has been checked against measurements.", "atoms_in_the_cell": {"Al": 15, "O": 53, "Si": 3, "Sr": 2, "Ta": 9}, "shows_crystalline_order": false, "formation_energy_ev_per_atom": -3.065, "r2scan_gap_ev": 3.954, "hse06_gap_ev": 5.097, "relaxation": {"converged": true, "steps": 13, "energy_change_ev": -0.231, "largest_force_left_ev_per_angstrom": 0.022}, "structure_from_the_learned_potential": {"cubic_cell_side_angstrom": 10.38, "positions_angstrom": {"Al": [[10.32, 2.975, 1.692], [7.125, 5.13, 9.388], [2.015, 6.961, 3.866], [7.296, 3.391, 4.292], [5.409, 3.262, 6.922], [3.362, 9.936, 3.455], [2.927, 8.144, 6.073], [9.972, 6.216, 8.677], [0.378, 3.608, 9.099], [8.394, 3.311, 7.629], [10.195, 2.6, 5.722], [3.134, 1.851, 8.693], [9.186, 1.129, 9.819], [6.221, 2.408, 9.507], [7.624, 7.438, 6.6]], "O": [[4.326, 2.381, 2.453], [6.171, 3.943, 10.302], [8.333, 7.576, 5.076], [10.177, 2.894, 7.518], [2.29, 1.068, 7.377], [8.695, 6.93, 2.55], [0.003, 7.37, 10.061], [5.847, 1.589, 6.275], [4.79, 2.356, 8.425], [6.901, 9.868, 2.216], [0.361, 6.936, 4.235], [10.24, 2.455, 10.353], [1.037, 5.786, 7.609], [1.648, 3.176, 2.006], [4.044, 4.52, 6.945], [6.755, 8.979, 7.178], [2.999, 6.478, 5.307], [9.632, 4.534, 1.831], [4.767, 9.062, 9.556], [4.987, 10.345, 4.033], [8.664, 7.078, 7.921], [2.214, 3.395, 8.737], [8.973, 4.648, 8.821], [1.159, 3.257, 4.857], [4.411, 9.122, 6.391], [3.995, 9.931, 1.737], [5.915, 1.221, 0.382], [6.77, 4.029, 7.803], [2.154, 6.436, 2.197], [3.25, 5.87, 9.928], [3.621, 4.294, 4.039], [6.152, 6.685, 8.984], [6.987, 1.938, 3.215], [1.435, 8.792, 6.729], [2.446, 8.464, 0.199], [10.252, 0.84, 5.741], [2.474, 0.966, 3.878], [2.676, 8.573, 4.219], [7.33, 4.633, 3.04], [5.913, 3.981, 5.261], [9.651, 1.865, 2.9], [0.85, 5.104, 9.974], [10.033, 0.064, 8.699], [3.01, 0.673, 9.951], [7.884, 1.953, 8.872], [8.894, 0.231, 0.915], [5.17, 6.427, 3.504], [9.6, 9.176, 3.308], [8.494, 3.182, 5.646], [7.652, 5.882, 0.592], [5.934, 6.708, 6.334], [3.481, 7.168, 7.687], [7.636, 10.31, 4.77]], "Si": [[3.541, 9.664, 0.141], [9.364, 7.638, 3.876], [8.319, 5.412, 2.009]], "Sr": [[4.793, 4.836, 1.663], [8.133, 8.283, 0.324]], "Ta": [[2.506, 2.822, 3.59], [0.752, 0.075, 7.175], [5.596, 0.993, 2.186], [4.796, 5.618, 5.044], [8.539, 0.32, 2.907], [5.195, 7.961, 8.038], [1.68, 6.703, 0.415], [2.734, 5.255, 8.161], [6.03, 10.26, 5.685]]}}, "structure_relaxed_by_dft": {"cubic_cell_side_angstrom": 10.38, "positions_angstrom": {"Al": [[10.348, 3.009, 1.701], [7.133, 5.121, 9.389], [1.955, 6.997, 3.875], [7.303, 3.383, 4.293], [5.402, 3.28, 6.937], [3.343, 9.974, 3.473], [2.914, 8.154, 6.072], [10.001, 6.201, 8.627], [0.381, 3.578, 9.083], [8.401, 3.285, 7.622], [10.201, 2.565, 5.714], [3.148, 1.823, 8.673], [9.218, 1.122, 9.824], [6.237, 2.393, 9.512], [7.599, 7.427, 6.606]], "O": [[4.332, 2.346, 2.533], [6.183, 3.931, 10.299], [8.249, 7.588, 5.052], [10.185, 2.839, 7.521], [2.311, 1.035, 7.352], [8.709, 6.936, 2.538], [10.374, 7.33, 10.072], [5.843, 1.582, 6.294], [4.809, 2.331, 8.432], [6.911, 9.869, 2.252], [0.31, 6.953, 4.291], [10.255, 2.467, 10.367], [1.064, 5.809, 7.472], [1.687, 3.215, 1.99], [4.002, 4.495, 7.004], [6.733, 8.968, 7.195], [2.999, 6.511, 5.27], [9.708, 4.601, 1.747], [4.725, 9.055, 9.563], [4.975, 10.354, 4.07], [8.683, 7.058, 7.889], [2.219, 3.349, 8.73], [9.005, 4.621, 8.82], [1.138, 3.255, 4.833], [4.399, 9.096, 6.416], [4.004, 9.943, 1.75], [5.921, 1.238, 0.415], [6.787, 4.02, 7.801], [2.066, 6.468, 2.194], [3.257, 5.913, 9.962], [3.614, 4.344, 4.009], [6.152, 6.665, 8.978], [7.01, 1.922, 3.207], [1.41, 8.761, 6.75], [2.422, 8.501, 0.247], [10.269, 0.803, 5.731], [2.431, 0.995, 3.849], [2.617, 8.614, 4.207], [7.42, 4.596, 3.021], [5.905, 3.974, 5.258], [9.643, 1.891, 2.879], [0.956, 5.146, 9.761], [10.061, 0.057, 8.704], [3.001, 0.687, 9.973], [7.9, 1.948, 8.889], [8.875, 0.254, 0.921], [5.274, 6.39, 3.542], [9.568, 9.187, 3.317], [8.5, 3.153, 5.651], [7.656, 5.882, 0.59], [5.895, 6.699, 6.353], [3.458, 7.142, 7.693], [7.612, 10.355, 4.787]], "Si": [[3.544, 9.687, 0.162], [9.32, 7.65, 3.886], [8.364, 5.422, 1.989]], "Sr": [[4.86, 4.809, 1.695], [8.129, 8.294, 0.329]], "Ta": [[2.5, 2.847, 3.591], [0.764, 0.055, 7.173], [5.598, 0.991, 2.206], [4.774, 5.617, 5.053], [8.532, 0.334, 2.904], [5.165, 7.933, 8.041], [1.681, 6.755, 0.407], [2.667, 5.238, 8.205], [6.026, 10.257, 5.7]]}}, "run_times": ["a learned potential's quench at 7 K/ps in LAMMPS, 4 melts to a run, 4 runs (398 atoms): 4,115 to 4,200 s each on 4 vCPUs (AMD EPYC).", "a learned potential's quench of 6 small cells in LAMMPS (77 atoms): 249 s on 4 vCPUs (AMD EPYC).", "r²SCAN relaxation, 6 runs (77 to 82 atoms): 47 to 96 s each on 16 vCPUs (AMD EPYC, Intel Xeon).", "r²SCAN single point, 6 runs (77 to 82 atoms): 8 to 11 s each on 16 vCPUs (AMD EPYC, Intel Xeon).", "HSE06 single point, 6 runs (77 to 82 atoms): 17 to 42 s each on 16 vCPUs (AMD EPYC, Intel Xeon)."]}